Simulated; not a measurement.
{"property": "nucleation of a metal on a surface: a small cluster, flat against heaped", "metal": "Mo", "atoms": 5, "substrate": "θ-TaN(0001), with a full layer of NH in the places of the next N", "series": ["Mo clusters on θ-TaN(0001), with a full layer of NH in the places of the next N, by the number of atoms", "Clusters of 5 atoms on θ-TaN(0001), with a full layer of NH in the places of the next N, by the metal", "Clusters of 5 Mo atoms, by the substrate"], "slab": "The slab was cut from the bulk crystal, with 7 atomic layers, and Ta outermost on both sides before its top was covered. The lowest 3 are held at the bulk's places. Its cell has 108 atoms. θ-TaN has the structure of WC, and isn't the usual hexagonal phase, ε. Barrier films are mostly cubic or amorphous. The full, ordered layer is an idealised ending.", "method": "Plane-wave PAW DFT, with a dipole correction, a 3×3 k-mesh and 0.15 eV of Gaussian smearing, from which the energies are extrapolated to none. PBEsol (cutoff 510 eV) chose the structures. r²SCAN+rVV10 (510 eV) and RPBE (510 eV) relaxed those again wherever they give a value, with no wider search. All are on r²SCAN+rVV10's lattice. In the DFT code each final energy had a search for lower electronic states with collinear spins, which doesn't try every magnetic order. There is no spin–orbit, zero-point or thermal term, and no vibrations were calculated. The free atom is in each method's lowest state, which needn't be the real atom's.", "search": "The learned potentials PET-MAD-S v1.6.0 and PET-OMat-S v1.0.0 (with D3) and a third one relaxed 586 random, grown and altered starts, some of them as deep as the lone adatom, and any that split or came within 4.3 Å of its periodic image was dropped. PBEsol at 450 eV on a 2×2 k-mesh shifted off Γ began to relax 35 of their low structures, and went on with 11, of which 6 had the full settings. A potential also chose some of the relaxations' steps, but every structure here ends on DFT's own forces (at most 0.06 eV/Å, or 0.08 in the other relaxed methods).", "definitions": "A cluster is heaped if an atom sits on top of others, or stands over 1.2 Å above one and clearly further from the slab, so an upright one counts. Any other is called flat, and can be tilted, puckered or even three-dimensional. Either may be a saddle. One under which a bond of the slab has parted counts apart, as reacted. Reactions, alloying and defects weren't searched for. But for their difference, the energies are of the lower of flat and heaped, and a positive binding is a gain.", "known_errors": "This method missed our own marks against measurements. In r²SCAN+rVV10, dimers' binding on metals had a median error of 47% (0.09 eV; always guessing the measured median gives 34%), too strong in 6 of 14, with the right sign in 10 of 11 changes over 0.1 eV. Lone atoms' binding, nearly all on metals, had a median error of 26% (0.53 eV; always guessing the measured median gives 15%), too strong in 21 of 26, with the right sign in 48 of 62 changes over 0.1 eV. Whether the flat cluster of six is the lower gave the observed wetting in 50 of 59 pairs, and wrongly said 'wets' in 9 and 'does not wet' in 0, while guessing that metals alone are wetted gets 50. No nitride, silica or passivated face was among these. A search of twice the effort from another seed, on 25 random pairs of this sort, ended over 0.1 eV lower for 8 of 129 structures and as much higher for 1 (by at most 1.2 eV, or 11% of that one's binding against free atoms). It found 6 forms that the first hadn't, and missed 3. With a denser mesh (and a metal one layer thicker) or a wider sheet, the binding per atom of 12 clusters of four against free atoms moved by at most 0.09 eV (2%). Heaped less flat moved by at most 0.11 eV (10% of its mean size), but for one case whose new search missed the lowest heap, by 2.0 eV.", "doubts": ["Some of these results are doubtful; see the notes after them."], "structures_in_PBEsol": {"surface_cell_ang": [[10.15, 0.0], [-5.07, 8.79]], "flat": {"shape": "planar", "raised_atoms": 0, "distances_between_neighbours_ang": [2.15, 2.19, 2.23, 2.36, 2.47, 3.31], "each_atom's_nearest_in_the_slab_ang": ["N 2.14, N 2.16, H 2.26, H 2.40", "N 2.08, N 2.11, H 2.39", "H 2.11, N 2.17, H 2.27", "N 2.12, H 2.22, H 2.37", "N 2.11, H 2.24"], "heights_over_the_clean_slab's_highest_atom_but_H_ang": [1.7, 1.68, 2.25, 2.18, 2.17], "largest_move_of_a_slab_atom_but_H_ang": 0.2, "bader_charge_e": 1.97, "atoms'_Hirshfeld_moments_muB": [0.3, 0.0, 0.7, 0.2, 0.1], "moment_of_the_cell_muB": 1.3, "work_function_eV": 3.81, "binding_within_the_cluster_lifted_off_and_frozen_eV": 14.88, "binding_of_that_frozen_cluster_to_the_slab_eV": 4.48, "distance_to_its_periodic_image_ang": 6.1, "atoms_from_its_middle_ang": ["Mo -1.22 1.46 -0.29", "Mo 1.25 1.34 -0.32", "Mo 0.00 -1.68 0.25", "Mo -2.02 -0.47 0.18", "Mo 1.99 -0.66 0.18"], "nearest_slab_atoms_ang": ["N 2.49 2.05 -1.83", "N 0.01 0.65 -1.88", "N 2.51 -0.98 -1.84", "H -0.20 -0.28 -1.32", "N -2.51 -0.90 -1.84", "N -2.55 1.98 -1.88", "N 0.03 -2.38 -1.80", "H -2.94 -1.77 -1.36", "H 3.45 -1.26 -1.41", "H -0.44 -3.23 -1.34", "H -3.14 2.55 -1.23", "H 3.38 2.04 -1.26", "H -0.03 3.66 -0.95", "N -0.01 3.51 -1.97", "Ta -0.86 2.04 -3.22", "Ta 1.72 0.54 -3.21", "H -5.05 0.52 -0.95"]}, "heaped": {"shape": "three-dimensional", "raised_atoms": 2, "distances_between_neighbours_ang": [2.19, 2.28, 2.43, 2.43, 2.45, 2.62, 2.64, 2.79, 2.91], "each_atom's_nearest_in_the_slab_ang": ["N 3.69", "H 2.75", "N 2.02, N 2.13, N 2.22", "N 2.06, N 2.08, N 2.18", "N 2.22, H 2.50"], "heights_over_the_clean_slab's_highest_atom_but_H_ang": [3.63, 3.33, 1.2, 1.17, 2.13], "largest_move_of_a_slab_atom_but_H_ang": 0.79, "bader_charge_e": 1.7, "atoms'_Hirshfeld_moments_muB": [0.0, 0.0, 0.0, 0.0, 0.0], "moment_of_the_cell_muB": 0.0, "work_function_eV": 3.19, "binding_within_the_cluster_lifted_off_and_frozen_eV": 16.42, "binding_of_that_frozen_cluster_to_the_slab_eV": 6.33, "distance_to_its_periodic_image_ang": 7.4, "atoms_from_its_middle_ang": ["Mo -0.37 -0.52 1.34", "Mo 0.43 1.50 1.04", "Mo -0.65 1.06 -1.09", "Mo -0.76 -1.39 -1.12", "Mo 1.34 -0.65 -0.16"], "nearest_slab_atoms_ang": ["N 1.00 1.34 -2.23", "N -2.25 -0.14 -1.81", "N 1.05 -1.73 -2.08", "N -1.64 -3.09 -2.16", "N -1.63 2.74 -2.15", "H 1.64 1.57 -1.43", "H -1.79 3.26 -1.28", "H -1.84 -3.63 -1.29", "H 1.42 -2.64 -1.68", "H -3.10 -0.15 -1.23", "H 3.69 -0.06 -1.27", "Ta 0.17 -0.21 -3.52", "Ta -2.51 -1.63 -3.46", "Ta -2.51 1.28 -3.45", "Ta 0.05 2.75 -3.50", "N 3.46 -0.16 -2.27", "Ta 0.05 -3.11 -3.52"]}, "reacted": {"shape": "planar", "distances_between_neighbours_ang": [2.36, 2.46, 2.6, 2.61, 2.65, 2.68, 2.82], "each_atom's_nearest_in_the_slab_ang": ["H 1.87, H 1.92, N 1.96, N 2.17, N 2.25", "H 1.85, H 2.06, N 2.08, N 2.16, N 2.25", "H 1.98, N 2.02, N 2.03, H 2.06", "H 1.90, H 1.92, N 2.15, N 2.15, N 2.34", "H 1.76, H 1.90, N 1.94, N 1.96, N 2.19"], "heights_over_the_clean_slab's_highest_atom_but_H_ang": [1.4, 1.44, 1.35, 1.46, 1.21], "slab_bonds_parted": {"H–N": 5}, "largest_move_of_a_slab_atom_but_H_ang": 0.17, "bader_charge_e": 5.75, "atoms'_Hirshfeld_moments_muB": [0.0, 0.0, 0.0, 0.0, 0.0], "moment_of_the_cell_muB": 0.0, "work_function_eV": 4.27, "distance_to_its_periodic_image_ang": 5.6, "atoms_from_its_middle_ang": ["Mo 0.46 1.77 0.03", "Mo 0.42 -0.90 0.06", "Mo -1.82 -1.92 -0.02", "Mo -1.83 0.43 0.09", "Mo 2.78 0.62 -0.16"], "nearest_slab_atoms_ang": ["H 3.78 0.62 1.29", "H -0.20 -2.22 1.20", "H -1.00 1.77 1.19", "H -2.77 -0.73 1.26", "H 1.40 0.54 1.15", "N 2.12 -0.84 -1.26", "N 2.16 2.12 -1.26", "N -0.29 0.65 -1.40", "N -2.90 -0.79 -1.31", "N -0.30 -2.28 -1.32", "N 4.69 0.62 -1.23", "N -0.31 3.48 -1.22", "N -2.85 2.04 -1.26", "N -2.86 -3.73 -1.25", "H 5.21 0.56 -0.34", "H -3.04 -4.11 -0.31", "H -3.08 2.57 -0.40", "H -0.72 4.03 -0.44", "Ta -1.20 -0.85 -2.64", "Ta 1.35 0.63 -2.69", "Ta 3.88 -0.85 -2.57", "Ta 3.88 2.11 -2.57", "Ta -1.20 2.11 -2.61", "Ta 1.35 -2.32 -2.60", "Ta -3.74 -2.30 -2.57", "Ta -1.19 -3.77 -2.57", "H 2.11 -3.68 -0.33", "Ta 1.35 3.59 -2.56", "Ta -3.76 0.63 -2.58"]}}, "lone_adatom": {"binding_against_the_free_atom_eV": {"PBEsol": 3.7, "r²SCAN+rVV10": 2.76, "RPBE": 2.13}, "in_PBEsol": {"each_atom's_nearest_in_the_slab_ang": ["N 1.95, N 1.95, N 1.95"], "heights_over_the_clean_slab's_highest_atom_but_H_ang": [1.0], "largest_move_of_a_slab_atom_but_H_ang": 0.17, "atoms'_Hirshfeld_moments_muB": [1.6], "moment_of_the_cell_muB": 2.1, "work_function_eV": 2.87}}, "free_atom's_unpaired_electrons": {"PBEsol": 6.0, "r²SCAN+rVV10": 6.0, "RPBE": 6.0}, "bulk_metal_cohesive_energy_eV": {"PBEsol": 7.12, "r²SCAN+rVV10": 5.99, "RPBE": 5.65}, "clean_slab_in_PBEsol": {"work_function_eV": 2.85}, "other_runs": "Those of the lone adatom, the clean slab and the other references are in this pair's record of two atoms, and each smaller cluster's in its own.", "notes_on_the_results": {"doubts": ["With 5 Mo, a heaped structure that was about 0.7 eV lower on the rough settings didn't keep that form as it was relaxed further. So the heaped one that is left lies high, and the energies that would rest on it are left out.", "With 1, 2, 3, 4 and 5 Mo a reacted structure lies lower in PBEsol, so the intact ones that the energies use are only metastable.", "The program questioned the state or energy of the flat cluster of 4 in r²SCAN+rVV10 (lower_energy_magnetic_state), the heaped cluster of 4 in r²SCAN+rVV10 (unconfirmed_state), the flat cluster in r²SCAN+rVV10 (lower_energy_magnetic_state), the heaped cluster in r²SCAN+rVV10 (unconfirmed_state) and the clean slab in r²SCAN+rVV10 (lower_energy_magnetic_state).", "The clean slab is magnetic in r²SCAN+rVV10, which may be an artefact, and the energies there include whatever of that magnetism the metal quenches."]}, "run_times": ["relaxations with a learned potential, and not DFT, 4 runs (113 atoms): 2 to 40 s each on one shared H100.", "search for a cluster's structures on the learned potential PET-MAD-S v1.6.0 (113 atoms): 1,144 s on 8 vCPUs (AMD EPYC).", "search for a cluster's structures on the learned potential PET-OMat-S v1.0.0 (113 atoms): 1,123 s on 8 vCPUs (AMD EPYC).", "PBEsol points of a first look at a cluster, in the DFT code, 11 runs (113 atoms): 176 to 369 s each on 16 vCPUs (AMD EPYC).", "PBEsol points of a first look at a cluster (first steps chosen on PET-MAD-S v1.6.0, corrected to them), in the DFT code, 6 runs (113 atoms): 241 to 429 s each on 16 vCPUs (AMD EPYC, Intel Xeon).", "PBEsol points of a first look at a cluster (first steps chosen on PET-OMat-S v1.0.0, corrected to them), in the DFT code, 3 runs (113 atoms): 216 to 330 s each on 16 vCPUs (AMD EPYC).", "PBEsol points that relax a cluster (first steps chosen on PET-MAD-S v1.6.0, corrected to them), in the DFT code (113 atoms): 243 s on 16 vCPUs (AMD EPYC).", "PBEsol points that relax a cluster, in the DFT code, 2 runs (113 atoms): 822 to 1,008 s each on 8 vCPUs (AMD EPYC).", "PBEsol points that relax a cluster, with the search for lower states (first steps chosen on PET-MAD-S v1.6.0, corrected to them), in the DFT code, 3 runs (113 atoms): 414 to 1,899 s each on 32 vCPUs (AMD EPYC, Intel Xeon).", "PBEsol points that relax a cluster, with the search for lower states, in the DFT code, 3 runs (113 atoms): 960 to 1,629 s each on 32 vCPUs (Intel Xeon).", "PBEsol points that relax a cluster (first steps chosen on PET-MAD-S v1.6.0, corrected to them), in the DFT code, 2 runs (113 atoms): 152 to 201 s each on 8 vCPUs (AMD EPYC).", "search for a cluster's structures at the lone adatom's depth, on the learned potential PET-MAD-S v1.6.0, 3 runs (113 atoms): 207 to 286 s each on 16 vCPUs (AMD EPYC, Intel Xeon).", "search for a cluster's structures at the lone adatom's depth, on the learned potential PET-OMat-S v1.0.0, 3 runs (113 atoms): 102 to 332 s each on 16 vCPUs (AMD EPYC).", "PBEsol points of a first look at a cluster (first steps chosen on PET-MAD-S v1.6.0, corrected to them), in the DFT code, 7 runs (113 atoms): 22 to 38 s each on one H100.", "PBEsol points of a first look at a cluster (first steps chosen on PET-OMat-S v1.0.0, corrected to them), in the DFT code, 6 runs (113 atoms): 25 to 38 s each on one H100.", "PBEsol points that relax a cluster (first steps chosen on PET-MAD-S v1.6.0, corrected to them), in the DFT code, 3 runs (113 atoms): 28 to 39 s each on one H100.", "PBEsol points that relax a cluster (first steps chosen on PET-OMat-S v1.0.0, corrected to them), in the DFT code (113 atoms): 21 s on one H100.", "PBEsol points that relax a cluster, with the search for lower states (first steps chosen on PET-MAD-S v1.6.0, corrected to them), in the DFT code (113 atoms): 72 s on one H100.", "r²SCAN+rVV10 points that relax a cluster, with the search for lower states (first steps chosen on PET-MAD-S v1.6.0, corrected to them), in the DFT code, 2 runs (113 atoms): 4,764 to 5,380 s each on 32 vCPUs (Intel Xeon).", "RPBE points that relax a cluster, with the search for lower states (first steps chosen on PET-MAD-S v1.6.0, corrected to them), in the DFT code, 2 runs (113 atoms): 1,502 to 1,712 s each on 32 vCPUs (Intel Xeon).", "PBEsol single points of a cluster lifted off its slab, with the search for lower states, in the DFT code, 2 runs (5 atoms): 31 to 126 s each on 8 vCPUs (AMD EPYC, Intel Xeon)."]}